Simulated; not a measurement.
{"formula": "NaLa4AuO8", "space_group": "Cmmm", "property": "orbital make-up of the electronic states", "method": {"name": "r²SCAN, with Löwdin's projections of the states", "program": "our DFT code", "known_error": "In our tests on 61 crystals, our DFT code and VASP agreed within 0.05 eV on a centre and 1 point on a share nine times in ten, but another choice of orbitals often changes a share by 10 to 60% of itself, and typically moves a centre by 0.1 eV, or by 0.3 for an early metal's d and 0.7 for a metal's p."}, "notes": ["Our DFT code projects the states on free atoms' orbitals, made orthogonal by Löwdin's method, and our own script averages over energy, so counts and shares are approximate.", "A shell's centre is the mean energy of the middle 80% of its filled states, over all its element's atoms, and its marks are the means around their 10% and 90% points. Its count includes its share of the bonds, so a formally empty shell has one too.", "What a shell has below the lowest energy that is counted, as in the 2s bands of N, O and F, is left out, so its count can be short.", "Energies are from the valence-band top, and states are counted down to −12 eV. A shell may have gaps between its marks, so its centre is a mean and needn't be a level. Weight in a distant band can pull a mark far out, and the centre too.", "The shares of the highest filled and the lowest empty state are means over any states that are degenerate with them. Those within 0.3 eV can differ, since a flatter band nearby can outweigh that state.", "The rest of the states lies in shells that aren't named, such as most elements' outer s, or in no orbital, as between the atoms. Most metals' empty p shells aren't projected on, so their neighbours' counts and shares take in part of that weight.", "The d shell of La is wide enough to take in part of the neighbours' states, so its weight in the filled states can be too high.", "The f shell of La is empty in the free atom, so its count is mixed in from other states, and its weight in the filled states depends much on the projection.", "These states are calculated without spin–orbit coupling, which would split Au 5d.", "The remaining notes are on the crystal's structure and ground state.", "In our tests on compounds of Rh, Ir, Pd, Pt or Au with oxygen or a halogen, the gap in r²SCAN was typically 30 to 50% narrower than HSE06's, which may itself be too wide."], "structure": {"cell": {"a": 5.859, "b": 12.353, "c": 5.86}, "sites": [["Na", "2a", 0, 0, 0], ["La", "4i", 0, 0.3504, 0], ["La", "4j", 0, 0.1508, 0.5], ["Au", "2c", 0.5, 0, 0.5], ["O", "8m", 0.25, 0.25, 0.2483], ["O", "8o", 0.2598, 0, 0.2603]], "relaxed_in": "r²SCAN", "starting_structure": "a guess, made by putting other elements into another crystal's structure, and relaxing or resizing it with learned potentials"}, "values": {"filled_shells": {"La 5d": {"electrons_per_atom": 1.2, "centre_eV": -2.08, "lower_mark_eV": -3.5, "upper_mark_eV": -1.0}, "La 4f": {"electrons_per_atom": 0.2, "centre_eV": -1.18, "lower_mark_eV": -2.4, "upper_mark_eV": -0.4}, "Au 5d": {"electrons_per_atom": 8.7, "centre_eV": -4.18, "lower_mark_eV": -5.7, "upper_mark_eV": -0.7}, "O 2p": {"electrons_per_atom": 4.8, "centre_eV": -1.64, "lower_mark_eV": -3.9, "upper_mark_eV": -0.4}}, "shares_within_0.3_eV_of_the_valence_band_top_percent": {"O 2p": 76, "Au 5d": 17, "La 5d": 3, "La 4f": 2, "the rest": 3}, "shares_within_0.3_eV_of_the_conduction_band_bottom_percent": {"O 2p": 39, "Au 5d": 36, "La 5d": 5, "La 4f": 2, "the rest": 18}, "shares_of_the_highest_filled_state_percent": {"O 2p": 68, "Au 5d": 25, "La 4f": 3, "La 5d": 3, "the rest": 2}, "shares_of_the_lowest_empty_state_percent": {"Au 5d": 37, "O 2p": 35, "La 5d": 5, "La 4f": 2, "the rest": 21}}, "ground_state": {"method": "r²SCAN", "program": "our DFT code", "energy_above_hull_meV_per_atom": 0, "magnetic_order": "none"}, "run_times": {"this_property": ["Our DFT code, r²SCAN single point with density of states (14 atoms, 5×5×5 k-mesh, 1,210-point k-mesh for the density of states): 31 s on 16 vCPUs (Intel Xeon)."]}}